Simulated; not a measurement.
{"film": "amorphous Ga–Zn oxide (Ga:Zn = 5:1)", "defect": "one added O", "series": "Added O atoms in amorphous Ga–Zn oxide (Ga:Zn = 5:1), from site to site", "method": "Plane-wave PAW DFT in our DFT code, at the one k-point (¼, ¼, ¼) and at the film's own fixed lattice. r²SCAN found the structures, with the middle of a smooth cutoff at 330 eV in the searches and then at 540 eV. HSE06, DD-PBE0 and HISS are single points at those structures, at 510 eV. DD-PBE0 has 1/ε∞ = 0.309 of exact exchange, by the film's calculated ε∞, and HISS is a double range-separated hybrid. An even number of electrons was relaxed without spin, and then tested for a lower magnetic state in r²SCAN, but in the hybrids only at a peroxide's saddles with a narrow gap. \"HSE06, relaxed\" is no single point, but has each structure converged again in HSE06. At each charge DFT relaxed starting structures about the site. Where a first round of those gave a form of the wanted sort, with an even number of electrons, a learned potential proposed more. The lowest form of that sort was taken, which needn't be the lowest in the cell. Where hops were searched, it then settled, step by step, into any lower minimum that it reaches with its charge kept, either over less than 0.2 eV or, if that minimum is no hop away, by a way no higher than its lowest hop. The film wasn't annealed about it. At −2 the added O is an oxide ion like the rest, and is taken to be the one that is left over when all O are matched to the perfect film's sites by the least movement. At 0 two O are bonded, as a peroxide. The first starts lay within about 3.5 Å of the chosen O, and were followed wherever they relaxed to. The charge −1, which has one hole within 4.2 Å of the added O, was searched from their forms. A single hole counts as trapped if two atoms have at least 0.45 of its spin in r²SCAN, by Hirshfeld's moments. r²SCAN tends to spread a hole, and to distort the film too little about it. It may find none where a hybrid would, and the hybrids' single points may bind one too weakly. That, or a missed form, would make the correlation energy U too low. So a hole was also relaxed in HSE06 directly, with the metals pushed back from one O near the defect, and the spin set there. It began from r²SCAN's lowest minimum, or from the form with no hole, and r²SCAN's starts may include its result. In \"HSE06, relaxed\", levels and comparisons between sites take the lower of the two forms, unless that hole went over 4.2 Å away. Where it's over 0.1 eV the lower, those comparisons leave out the other methods' values that involve this charge, as a film's means always do. They leave out those values in every method where HSE06's hole didn't stay at the defect, and r²SCAN's lies over 0.2 eV above one that spread or went elsewhere. A hop moves the defect by over 1.5 Å, or changes which anions are bonded to each other. It keeps its charge all the way, and in r²SCAN has a barrier back of at least 0.15 eV. Ways on which the charge leaves for a band weren't aimed at, and don't count. An oxide ion often moves by pushing on the next, so any O within 3 Å of it may make that move. But where the spare's own place moves no more than 1.5 Å, it's called a rearrangement, and isn't ranked among the ion's hops. A peroxide's paths were searched without spin, so a lower one on which its two holes part would be missed. A hop's barrier is r²SCAN's highest saddle over the start, with no zero-point energy or correction for images. Where it has several, those within 0.1 eV of that one were tested too, and some lower ones, as where its prefactor is large. So was every saddle at which a peroxide's bond is over 1.6 Å long, or shared with a third O, as the hybrids raise those. Its rate adds the waiting time over any of them that lengthens the wait by a quarter or more in some method. An untested one may still be the slowest. A rate is along that one way, and counts no time in any minimum but the start. A hop's end may fall further. A single hop may be undone, so these aren't the activation energies of diffusion. Climbing-image nudged elastic bands (NEBs) ran towards the likeliest neighbouring minima. A saddle was sought at each hump, and any that converged was relaxed down both sides, until saddles, or NEBs with no hump, joined the two ends, or a few rounds had run. The lowest hops found are given, with each sort of end in turn. Rates are from harmonic transition-state theory with quantum modes and no thermal expansion, times Skodje and Truhlar's tunnelling factor for a parabolic barrier. A prefactor is one saddle's rate divided by exp(−barrier/kT), so it includes the zero-point energy, which the barrier leaves out. Every method's rate has r²SCAN's prefactor, in which any other mode within 15 cm⁻¹ of zero counts as 15. The modes are the whole cell's, at the lower cutoff. Structures and charges are r²SCAN's. A way that was still unjoined after a few rounds of NEBs was dropped, unless those put it under every joined hop, in which case more were run. In, Ga and Zn count as bonded to O, F or N within 2.65, 2.35 and 2.5 Å, and to Cl within 0.35 more. Two anions are bonded within 2.1 Å, or 2.3 with Cl. A metal's count of O leaves out an added O₂. Its bond to O is broken or made if it passes that length by 0.15 Å on both sides.", "film's_making": "The film is modelled by 8 cubic, periodic and stoichiometric cells of 174 atoms, with no surface and no hydrogen of their own. A learned potential cooled each from a melt, at 10 K/ps from 1,900 to 700 K, at no pressure. r²SCAN relaxed the cells to zero pressure, though a cube keeps a shear stress of about 1 GPa, and aged them: it put a vacancy (neutral, and +2) or a proton at each O, or a hydride beside each metal atom, relaxed, undid that and relaxed again, and kept any form that was over 0.04 eV lower with no O–O or metal–metal bond. A wider search can still find lower ones. A sputtered or ALD film isn't made so, and its structure may differ.", "known_errors": "At 14 sites of seven such defects in two compositions, r²SCAN's search was repeated with about twice the starts and paths. Two, of F and Cl in an O's place, found lower starts and hadn't ended. Of the others' 14 lowest barriers, eight stayed within 0.05 eV, and six fell, by 3 to 23%, so a lower hop is often missed. Converged again in cells four times as large, in r²SCAN at the lower cutoff, 13 barriers moved by 0.06 eV (root mean square; 4% of their mean), and one of them by about 20%. Another, which moves 26 atoms, didn't converge there. At the same structures, 94 r²SCAN barriers, none of them O₂'s, differed in VASP by 0.05 eV (root mean square; 4% of their mean), and the oxide ion's by 9%. Against the RPA at the same structures, 131 barriers of F, Cl, N₂ and the oxide ion differed by 8% in r²SCAN, 4% in HSE06, 5% in DD-PBE0 and 14% in HISS (root mean squares, over their mean of 1.3 eV). But 31 of a peroxide were on average 5% under the RPA's in r²SCAN, and 28% over it in HSE06, 33% in DD-PBE0 and 55% in HISS. These defects' prefactors weren't tested, and nor was the harmonic approximation.", "lab_check": "We know of no measured barrier or rate that is surely this defect's, so these values are unchecked.", "cell": {"atoms": "Ga60 Zn12 O102", "side_Å": 12.83, "film's_density_g/cm³": 5.2}, "site": "cell 5, site 133, an O that was chosen at random, apart from its cell's others", "charges": [{"charge": "−2", "start": {"it_is": "an oxide ion", "its_anions": [{"atom": "O", "its_metals_(and_how_many_O_each_has)": "Ga at 1.98 Å (5 O), Ga at 2.00 Å (5 O), Zn at 2.01 Å (5 O)", "Bader_charge_e": -1.32}]}, "other_charges'_lowest_forms,_with_electrons_at_the_conduction_edge": {"0": {"away_Å": 6.2, "over_this_start,_with_that_move_but_no_barrier_eV": {"r²SCAN": 2.75, "HSE06": 3.14, "DD-PBE0": 4.21, "HISS": 3.94, "HSE06, relaxed": 3.18}}, "−1": {"away_Å": 2.8, "over_this_start,_with_that_move_but_no_barrier_eV": {"r²SCAN": 1.6, "HSE06": 2.0, "DD-PBE0": 2.56, "HISS": 2.51, "HSE06, relaxed": 2.01}}}, "search": "22 relaxations at neighbouring places, 20 NEBs and 17 saddles, some of which may be the same", "hops": [{"hop": "the spare oxide ion moves on", "found_by": "the search from cell 5, site 72, which reached this same start", "the_spare's_place_moves,_whichever_O_takes_it,_by_Å": 4.2, "saddles_on_the_way": 2, "film's_change": {"furthest_move": "O by 2.47 Å", "move_over_0.5_Å": "4 O, 2 Ga and 1 Zn", "bonds_broken": "5 Ga–O and 3 Zn–O", "bonds_made": "5 Ga–O and 2 Zn–O"}, "saddle": {"its_unstable_mode_moves_most": "O", "moving_O's_metals": "Ga at 1.94 Å (5 O), Ga at 2.00 Å (5 O), Zn at 2.09 Å (5 O)", "atoms_within_3.5_Å_of_the_moving_O_xyz": "O 0.00 0.00 0.00; Ga -1.63 -1.05 0.11; Ga 1.27 1.46 0.50; Zn 1.17 -1.54 0.78; Ga 0.55 0.91 -2.27; O 0.33 2.29 -1.01; O -0.57 -2.45 0.72; O 2.63 0.23 0.13; O 0.69 1.24 2.32; O -2.35 0.15 1.44; Ga -1.18 1.28 2.18; O 1.54 -0.60 -2.36; O -2.35 -1.17 -1.60; Ga -1.37 2.95 -0.51; Ga 2.99 -1.08 -1.27; O -1.22 2.91 1.34", "imaginary_wavenumber_cm⁻¹": 81}, "end": {"it_is": "an oxide ion", "its_anions": [{"atom": "O", "its_metals_(and_how_many_O_each_has)": "Ga at 1.96 Å (5 O), Ga at 1.98 Å (5 O), Ga at 2.02 Å (5 O), Zn at 2.18 Å (5 O)", "Bader_charge_e": -1.35}]}, "end_over_the_start_eV": {"r²SCAN": 0.56, "HSE06": 0.5, "DD-PBE0": 0.48, "HISS": 0.48, "HSE06, relaxed": 0.5}, "barrier_eV": {"r²SCAN": 0.86, "HSE06": 0.84, "DD-PBE0": 0.85, "HISS": 0.89, "HSE06, relaxed": 0.84}, "barrier's_range_across_methods": {"eV": 0.05, "percent_of_their_mean": 5}, "zero-point_change_eV": 0.0, "other_saddles_that_slow_it": [{"over_r²SCAN's_highest_eV": {"r²SCAN": -0.1, "HSE06": -0.07, "DD-PBE0": -0.04, "HISS": 0.04}, "imaginary_wavenumber_cm⁻¹": 36, "zero-point_change_eV": -0.04, "prefactor_THz": {"100 °C": 32.0, "250 °C": 29.0, "400 °C": 27.0}}], "rates": {"100 °C": {"prefactor_THz": 12.0, "log10_of_the_rate_per_second": {"r²SCAN": 1.4, "HSE06": 1.7, "DD-PBE0": 1.5, "HISS": 0.7, "HSE06, relaxed": 1.7}, "range_in_decades": 1.0}, "250 °C": {"prefactor_THz": 13.0, "log10_of_the_rate_per_second": {"r²SCAN": 4.8, "HSE06": 5.0, "DD-PBE0": 4.8, "HISS": 4.2, "HSE06, relaxed": 5.0}, "range_in_decades": 0.8}, "400 °C": {"prefactor_THz": 14.0, "log10_of_the_rate_per_second": {"r²SCAN": 6.6, "HSE06": 6.8, "DD-PBE0": 6.7, "HISS": 6.2, "HSE06, relaxed": 6.8}, "range_in_decades": 0.6}}, "notes": ["Its rates count the other saddle given too, while the barrier and the prefactor beside them are those of r²SCAN's highest alone. A height over it is from single points at both saddles, as the search left them, with spin tested only at a narrow gap. Relaxed HSE06 takes HSE06's."]}, {"hop": "the spare oxide ion moves on", "the_spare's_place_moves,_whichever_O_takes_it,_by_Å": 6.42, "saddles_on_the_way": 1, "film's_change": {"furthest_move": "O by 1.75 Å", "move_over_0.5_Å": "4 O, 2 Zn and 1 Ga", "bonds_broken": "3 Ga–O and 3 Zn–O", "bonds_made": "3 Ga–O and 2 Zn–O"}, "saddle": {"its_unstable_mode_moves_most": "O", "moving_O's_metals": "Ga at 1.83 Å (4 O), Ga at 1.85 Å (4 O)", "atoms_within_3.5_Å_of_the_moving_O_xyz": "O 0.00 0.00 0.00; Ga -1.81 0.14 0.20; Ga 0.93 -1.10 1.16; O -0.96 -2.32 0.06; O 2.04 0.47 1.40; Ga 1.17 2.05 0.96; Ga -0.01 -2.13 -1.49; O 0.65 2.56 -0.71; O -1.94 0.18 2.09; O 1.08 -0.99 -2.59; O -2.26 1.98 -0.11; O -1.05 1.07 -2.72; O -2.91 -0.63 -1.14; O 0.20 -1.50 2.87; Zn -1.16 2.63 -1.52; O 1.81 -2.67 0.74; O -0.12 2.60 2.19", "imaginary_wavenumber_cm⁻¹": 112}, "end": {"it_is": "an oxide ion", "its_anions": [{"atom": "O", "its_metals_(and_how_many_O_each_has)": "Ga at 1.82 Å (4 O), Ga at 1.89 Å (5 O), Ga at 2.03 Å (5 O)", "Bader_charge_e": -1.31}]}, "end_over_the_start_eV": {"r²SCAN": 0.74, "HSE06": 0.79, "DD-PBE0": 0.86, "HISS": 1.03, "HSE06, relaxed": 0.79}, "barrier_eV": {"r²SCAN": 0.91, "HSE06": 0.94, "DD-PBE0": 1.0, "HISS": 1.14, "HSE06, relaxed": 0.94}, "barrier's_range_across_methods": {"eV": 0.22, "percent_of_their_mean": 23}, "zero-point_change_eV": -0.05, "rates": {"100 °C": {"prefactor_THz": 79.0, "log10_of_the_rate_per_second": {"r²SCAN": 1.6, "HSE06": 1.2, "DD-PBE0": 0.4, "HISS": -1.5, "HSE06, relaxed": 1.3}, "range_in_decades": 3.0}, "250 °C": {"prefactor_THz": 66.0, "log10_of_the_rate_per_second": {"r²SCAN": 5.0, "HSE06": 4.8, "DD-PBE0": 4.2, "HISS": 2.9, "HSE06, relaxed": 4.8}, "range_in_decades": 2.2}, "400 °C": {"prefactor_THz": 61.0, "log10_of_the_rate_per_second": {"r²SCAN": 6.9, "HSE06": 6.7, "DD-PBE0": 6.3, "HISS": 5.3, "HSE06, relaxed": 6.8}, "range_in_decades": 1.7}}}, {"hop": "the spare oxide ion moves on", "the_spare's_place_moves,_whichever_O_takes_it,_by_Å": 5.04, "saddles_on_the_way": 2, "film's_change": {"furthest_move": "O by 2.15 Å", "move_over_0.5_Å": "5 O, 3 Ga and 1 Zn", "bonds_broken": "6 Ga–O", "bonds_made": "5 Ga–O and 2 Zn–O"}, "saddle": {"its_unstable_mode_moves_most": "O", "moving_O's_metals": "Ga at 1.82 Å (5 O), Ga at 1.84 Å (5 O)", "atoms_within_3.5_Å_of_the_moving_O_xyz": "O 0.00 0.00 0.00; Ga -0.06 1.72 -0.58; Ga -1.63 -0.69 0.49; O -0.78 -2.41 0.31; O -1.70 1.21 -1.60; O 1.47 2.24 0.52; O 1.63 -1.34 1.83; O -1.38 -0.67 2.40; Ga 1.00 -2.63 0.66; Ga 1.21 -1.38 -2.37; Ga 0.35 -0.61 2.92; O -2.86 0.74 0.70; O 0.15 -0.04 -3.12; O 1.75 -2.62 -1.02; O -1.22 3.11 -0.12; O 0.98 2.63 -1.99; Ga 1.13 2.35 2.28", "imaginary_wavenumber_cm⁻¹": 84}, "end": {"it_is": "an oxide ion", "its_anions": [{"atom": "O", "its_metals_(and_how_many_O_each_has)": "Ga at 1.80 Å (5 O), Ga at 1.91 Å (5 O), Ga at 1.95 Å (5 O)", "Bader_charge_e": -1.33}]}, "end_over_the_start_eV": {"r²SCAN": 0.64, "HSE06": 0.69, "DD-PBE0": 0.73, "HISS": 0.86, "HSE06, relaxed": 0.69}, "barrier_eV": {"r²SCAN": 0.91, "HSE06": 0.94, "DD-PBE0": 0.96, "HISS": 1.04, "HSE06, relaxed": 0.94}, "barrier's_range_across_methods": {"eV": 0.12, "percent_of_their_mean": 13}, "zero-point_change_eV": -0.03, "rates": {"100 °C": {"prefactor_THz": 61.0, "log10_of_the_rate_per_second": {"r²SCAN": 1.4, "HSE06": 1.1, "DD-PBE0": 0.8, "HISS": -0.2, "HSE06, relaxed": 1.1}, "range_in_decades": 1.7}, "250 °C": {"prefactor_THz": 61.0, "log10_of_the_rate_per_second": {"r²SCAN": 5.0, "HSE06": 4.7, "DD-PBE0": 4.5, "HISS": 3.8, "HSE06, relaxed": 4.7}, "range_in_decades": 1.2}, "400 °C": {"prefactor_THz": 61.0, "log10_of_the_rate_per_second": {"r²SCAN": 6.9, "HSE06": 6.7, "DD-PBE0": 6.6, "HISS": 6.0, "HSE06, relaxed": 6.7}, "range_in_decades": 0.9}}}], "barriers_of_the_other_hops_that_were_found,_in_r²SCAN_at_the_lower_cutoff_eV": [1.02, 1.07, 1.35]}, {"charge": "0", "start": {"it_is": "a peroxide ion", "bonds": ["O–O at 1.469 Å"], "its_anions": [{"atom": "O", "its_metals_(and_how_many_O_each_has)": "Ga at 1.98 Å (5 O), Zn at 2.02 Å (4 O)", "Bader_charge_e": -0.71}, {"atom": "O", "its_metals_(and_how_many_O_each_has)": "Ga at 1.89 Å (5 O), Zn at 2.06 Å (4 O)", "Bader_charge_e": -0.72}]}, "other_charges'_lowest_forms,_with_electrons_at_the_conduction_edge": {"−1": {"away_Å": 5.0, "over_this_start,_with_that_move_but_no_barrier_eV": {"r²SCAN": -1.15, "HSE06": -1.15, "DD-PBE0": -1.66, "HISS": -1.44, "HSE06, relaxed": -1.17}}, "−2": {"away_Å": 6.2, "over_this_start,_with_that_move_but_no_barrier_eV": {"r²SCAN": -2.75, "HSE06": -3.14, "DD-PBE0": -4.21, "HISS": -3.94, "HSE06, relaxed": -3.18}}}, "search": "36 relaxations at neighbouring places, 26 NEBs and 27 saddles, some of which may be the same", "hops": [{"hop": "the O–O bond passes to another pair of O", "saddles_on_the_way": 2, "film's_change": {"furthest_move": "O by 2.13 Å", "move_over_0.5_Å": "6 O and 1 Ga", "bonds_broken": "4 Ga–O and 1 Zn–O", "bonds_made": "6 Ga–O and 1 Zn–O"}, "saddle": {"its_unstable_mode_moves_most": "O", "bonds": ["O–O at 1.845 Å", "O–O at 2.053 Å"], "its_anions": [{"atom": "O", "its_metals_(and_how_many_O_each_has)": "Ga at 1.87 Å (4 O), Zn at 1.98 Å (5 O), Ga at 2.00 Å (5 O)", "Bader_charge_e": -1.0}, {"atom": "O", "its_metals_(and_how_many_O_each_has)": "Ga at 1.94 Å (5 O), Ga at 2.06 Å (6 O), Zn at 2.40 Å (5 O)", "Bader_charge_e": -0.71}, {"atom": "O", "its_metals_(and_how_many_O_each_has)": "Ga at 1.88 Å (5 O), Zn at 1.98 Å (4 O), Ga at 2.03 Å (6 O)", "Bader_charge_e": -1.12}], "moving_O's_metals": "Ga at 1.94 Å (5 O), Ga at 2.06 Å (6 O), Zn at 2.40 Å (5 O)", "atoms_within_3.5_Å_of_the_moving_O_xyz": "O 0.00 0.00 0.00; O 0.15 -1.34 -1.26; Ga 1.60 0.03 -1.11; O 0.75 1.38 1.33; Ga 0.96 -0.61 1.72; Zn -1.62 -0.56 -1.67; O 2.37 -0.73 0.38; O -0.79 -0.65 2.39; Ga -2.28 -0.07 1.40; O 1.54 1.91 -1.33; O -2.92 -0.17 -0.31; Ga 1.04 2.94 0.31; O -0.93 0.70 -2.97; Ga 0.51 -3.15 -0.94; Zn -0.18 2.37 -2.38; O -2.25 1.73 1.90; Zn -0.51 2.29 2.55; O -0.51 3.35 -0.71", "imaginary_wavenumber_cm⁻¹": 305}, "end": {"it_is": "a peroxide ion", "bonds": ["O–O at 1.516 Å"], "its_anions": [{"atom": "O", "its_metals_(and_how_many_O_each_has)": "Ga at 1.88 Å (4 O), Ga at 2.02 Å (5 O), Zn at 2.33 Å (5 O)", "Bader_charge_e": -0.76}, {"atom": "O", "its_metals_(and_how_many_O_each_has)": "Ga at 2.06 Å (5 O), Zn at 2.10 Å (5 O), Ga at 2.22 Å (6 O)", "Bader_charge_e": -0.72}]}, "end_over_the_start_eV": {"r²SCAN": 0.74, "HSE06": 0.85, "DD-PBE0": 0.92, "HISS": 1.08, "HSE06, relaxed": 0.84}, "barrier_eV": {"r²SCAN": 1.23, "HSE06": 1.74, "DD-PBE0": 1.96, "HISS": 2.31, "HSE06, relaxed": 1.74}, "barrier's_range_across_methods": {"eV": 1.09, "percent_of_their_mean": 60}, "zero-point_change_eV": -0.12, "rates": {"100 °C": {"prefactor_THz": 1400.0, "log10_of_the_rate_per_second": {"r²SCAN": -1.4, "HSE06": -8.4, "DD-PBE0": -11.3, "HISS": -16.1, "HSE06, relaxed": -8.3}, "range_in_decades": 14.7}, "250 °C": {"prefactor_THz": 860.0, "log10_of_the_rate_per_second": {"r²SCAN": 3.1, "HSE06": -1.8, "DD-PBE0": -3.9, "HISS": -7.4, "HSE06, relaxed": -1.8}, "range_in_decades": 10.5}, "400 °C": {"prefactor_THz": 690.0, "log10_of_the_rate_per_second": {"r²SCAN": 5.6, "HSE06": 1.8, "DD-PBE0": 0.2, "HISS": -2.5, "HSE06, relaxed": 1.8}, "range_in_decades": 8.1}}}], "barriers_of_the_other_hops_that_were_found,_in_r²SCAN_at_the_lower_cutoff_eV": [1.34, 1.67, 1.92, 2.09], "notes": ["In r²SCAN, HSE06, DD-PBE0, HISS and relaxed HSE06, another charge's lowest form lies under the top of every hop that was found, so it may sooner change its charge in a film that has free electrons. Doing so in place may take more."]}], "note_on_the_runs": "A run of rough relaxations has up to four, with the time of all and the steps of the longest.", "run_times": ["rough r²SCAN relaxations of a search, in our DFT code, 27 runs (175 atoms): 297 to 2,158 s each on 4 vCPUs (AMD EPYC, AMD EPYC 9755, Intel Xeon).", "rough r²SCAN bands, with their saddles and descents, in our DFT code, 82 runs (175 atoms): 143 to 6,576 s each on 4 vCPUs (AMD EPYC, AMD EPYC 9755, Intel Xeon).", "r²SCAN saddle search and single point, in our DFT code, 5 runs (175 atoms): 297 to 585 s each on 8 vCPUs (AMD EPYC, AMD EPYC 9755).", "single points in HSE06, DD-PBE0, HISS, with the search for lower states, in our DFT code, 10 runs (175 atoms): 37 to 64 s each on one H100.", "HSE06 saddle search and single point, in our DFT code, 5 runs (175 atoms): 25 to 28 s each on one H100.", "r²SCAN relaxation and single point, in our DFT code, 5 runs (175 atoms): 211 to 490 s each on 8 vCPUs (AMD EPYC 9755).", "HSE06 relaxation and single point, in our DFT code, 5 runs (175 atoms): 21 to 29 s each on one H100.", "the whole cell's rough r²SCAN force constants, by finite differences, in our DFT code, 10 runs (175 atoms): 161 to 254 s each on one H100.", "single points in r²SCAN, HSE06, DD-PBE0, HISS, with the search for lower states, in our DFT code, 4 runs (175 atoms): 39 to 57 s each on one H100."]}